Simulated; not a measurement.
{"property": "nucleation of a metal on a surface: a small cluster, flat against heaped", "metal": "Zn", "atoms": 3, "substrate": "β-Si₃N₄(10-10) with 4.5 NH₂ and 4.5 NH per nm²", "series": ["Zn clusters on β-Si₃N₄(10-10) with 4.5 NH₂ and 4.5 NH per nm², by the number of atoms", "Clusters of 3 atoms on β-Si₃N₄(10-10) with 4.5 NH₂ and 4.5 NH per nm², by the metal", "Clusters of 3 Zn atoms, by the substrate"], "slab": "The slab was cut from the bulk crystal, with six planes of Si. Its lowest layers are held at the bulk's places, and their cut bonds are capped with H. Its top was annealed with the learned potential PET-MAD-S 1.6, and r²SCAN+rVV10 then chose among several forms. Its cell has 120 atoms.", "method": "Plane-wave PAW DFT, with a dipole correction, a 2×2 k-mesh and 0.03 eV of Gaussian smearing, from which the energies are extrapolated to none. r²SCAN+rVV10 (cutoff 510 eV) chose the structures. PBEsol (510 eV) and rev-vdW-DF2 (510 eV) relaxed those again wherever they give a value, with no wider search. All are on r²SCAN+rVV10's lattice. In the DFT code each final energy had a search for lower electronic states with collinear spins, which doesn't try every magnetic order. There is no spin–orbit, zero-point or thermal term, and no vibrations were calculated. The free atom is in each method's lowest state, which needn't be the real atom's.", "search": "The learned potentials PET-MAD-S v1.6.0 and PET-OMat-S v1.0.0 (with D3) and a third one relaxed 390 random, grown and altered starts, and any that split or came within 4.3 Å of its periodic image was dropped. r²SCAN+rVV10 at 450 eV on a 1×1 k-mesh shifted off Γ began to relax 18 of their low structures, and went on with 8, of which 3 had the full settings. A potential also chose some of the relaxations' steps, but every structure here ends on DFT's own forces (at most 0.06 eV/Å, or 0.08 in the other relaxed methods).", "definitions": "A cluster is heaped if an atom sits on top of others, or stands over 1.2 Å above one and clearly further from the slab, so an upright one counts. Any other is called flat, and can be tilted, puckered or even three-dimensional. Either may be a saddle. One under which a bond of the slab has parted counts apart, as reacted. Reactions, alloying and defects weren't searched for. But for their difference, the energies are of the lower of flat and heaped, and a positive binding is a gain.", "known_errors": "This method missed our own marks against measurements. In r²SCAN+rVV10, dimers' binding on metals had a median error of 47% (0.09 eV; always guessing the measured median gives 34%), too strong in 6 of 14, with the right sign in 10 of 11 changes over 0.1 eV. Lone atoms' binding, nearly all on metals, had a median error of 26% (0.53 eV; always guessing the measured median gives 15%), too strong in 21 of 26, with the right sign in 48 of 62 changes over 0.1 eV. Whether the flat cluster of six is the lower gave the observed wetting in 50 of 59 pairs, and wrongly said 'wets' in 9 and 'does not wet' in 0, while guessing that metals alone are wetted gets 50. No nitride, silica or passivated face was among these. A search of twice the effort from another seed, on 25 random pairs of this sort, ended over 0.1 eV lower for 8 of 129 structures and as much higher for 1 (by at most 1.2 eV, or 11% of that one's binding against free atoms). It found 6 forms that the first hadn't, and missed 3. With a denser mesh (and a metal one layer thicker) or a wider sheet, the binding per atom of 12 clusters of four against free atoms moved by at most 0.09 eV (2%). Heaped less flat moved by at most 0.11 eV (10% of its mean size), but for one case whose new search missed the lowest heap, by 2.0 eV.", "doubts": ["Some of these results are doubtful; see the notes after them."], "energies_eV": {"heaped less flat, for the whole cluster (positive if flat is lower)": {"r²SCAN+rVV10": 0.28, "PBEsol": 0.21, "rev-vdW-DF2": 0.09}, "binding per atom, against lone adatoms": {"r²SCAN+rVV10": 0.26, "PBEsol": 0.29, "rev-vdW-DF2": 0.04}, "binding of the last atom, against a lone adatom": {"r²SCAN+rVV10": 0.64, "PBEsol": 0.68, "rev-vdW-DF2": 0.07}, "energy per atom over the bulk metal": {"r²SCAN+rVV10": 1.19, "PBEsol": 1.19, "rev-vdW-DF2": 0.86}, "binding per atom, against free atoms": {"r²SCAN+rVV10": 0.5, "PBEsol": 0.4, "rev-vdW-DF2": 0.24}}, "agreement_on_the_sign": {"heaped less flat, for the whole cluster (positive if flat is lower)": "all 3 methods agree", "binding per atom, against lone adatoms": "too close to tell, as a value is within 0.04 eV of zero"}, "structures_in_r²SCAN+rVV10": {"surface_cell_ang": [[11.56, 0.0], [-1.57, 11.45]], "flat": {"shape": "planar", "raised_atoms": 0, "distances_between_neighbours_ang": [2.54, 2.69, 2.7], "each_atom's_nearest_in_the_slab_ang": ["H 2.66, H 2.78, H 2.99", "N 2.22, N 2.22", "H 2.68, H 2.78, H 2.91"], "heights_over_the_clean_slab's_highest_atom_but_H_ang": [1.06, 0.68, 1.02], "largest_move_of_a_slab_atom_but_H_ang": 0.22, "bader_charge_e": -0.01, "atoms'_Hirshfeld_moments_muB": [0.0, 0.0, 0.0], "moment_of_the_cell_muB": 0.0, "highest_filled_and_lowest_empty_level_on_the_mesh_from_the_vacuum_eV": [-3.72, -2.02], "binding_within_the_cluster_lifted_off_and_frozen_eV": 0.44, "binding_of_that_frozen_cluster_to_the_slab_eV": 1.06, "distance_to_its_periodic_image_ang": 9.0, "atoms_from_its_middle_ang": ["Zn 0.52 -1.40 0.14", "Zn 0.96 1.24 -0.24", "Zn -1.48 0.16 0.10"], "nearest_slab_atoms_ang": ["N 0.88 3.35 -0.91", "N 3.05 1.58 -0.90", "H -0.47 -0.70 -2.23", "H -0.01 3.75 -0.60", "H 1.61 3.87 -0.42", "H 3.42 2.43 -0.46", "H 3.65 0.81 -0.58", "H 1.57 -2.46 -2.20", "H -2.59 1.19 -2.23", "H -3.47 -1.91 -0.34", "H -1.20 -3.78 -0.40", "Si 3.18 1.67 -2.65", "Si 0.98 3.57 -2.66", "N 2.11 0.48 -3.30"]}, "heaped": {"shape": "planar", "raised_atoms": 1, "distances_between_neighbours_ang": [2.61, 2.65, 2.66], "each_atom's_nearest_in_the_slab_ang": ["N 2.17", "H 2.67, H 2.86, H 2.92", "H 3.07"], "heights_over_the_clean_slab's_highest_atom_but_H_ang": [0.87, 1.09, 3.08], "largest_move_of_a_slab_atom_but_H_ang": 0.33, "bader_charge_e": -0.02, "atoms'_Hirshfeld_moments_muB": [0.0, 0.0, 0.0], "moment_of_the_cell_muB": 0.0, "highest_filled_and_lowest_empty_level_on_the_mesh_from_the_vacuum_eV": [-4.38, -2.46], "binding_within_the_cluster_lifted_off_and_frozen_eV": 0.46, "binding_of_that_frozen_cluster_to_the_slab_eV": 0.77, "distance_to_its_periodic_image_ang": 9.0, "atoms_from_its_middle_ang": ["Zn -1.22 0.48 -0.81", "Zn 1.39 0.08 -0.59", "Zn -0.17 -0.56 1.40"], "nearest_slab_atoms_ang": ["N -2.65 -0.92 -1.64", "H -2.35 -1.84 -1.30", "H -3.58 -0.66 -1.30", "H 0.56 0.90 -2.99", "H -0.16 -2.26 -1.14", "H 2.66 -0.94 -3.01", "H -1.43 2.64 -2.96", "H 3.80 1.80 -1.40", "Si -2.63 -0.89 -3.40"]}}, "lone_adatom": {"binding_against_the_free_atom_eV": {"r²SCAN+rVV10": 0.24, "PBEsol": 0.11, "rev-vdW-DF2": 0.2}, "in_r²SCAN+rVV10": {"each_atom's_nearest_in_the_slab_ang": ["H 2.80, H 2.92, H 2.98, N 3.04, H 3.08"], "heights_over_the_clean_slab's_highest_atom_but_H_ang": [0.86], "largest_move_of_a_slab_atom_but_H_ang": 0.04, "bader_charge_e": 0.02, "atoms'_Hirshfeld_moments_muB": [0.0], "moment_of_the_cell_muB": 0.0, "highest_filled_and_lowest_empty_level_on_the_mesh_from_the_vacuum_eV": [-4.94, -1.11]}}, "free_atom's_unpaired_electrons": {"r²SCAN+rVV10": 0.0, "PBEsol": 0.0, "rev-vdW-DF2": 0.0, "HSE06+D3(BJ)": 0.0}, "bulk_metal_cohesive_energy_eV": {"r²SCAN+rVV10": 1.69, "PBEsol": 1.58, "rev-vdW-DF2": 1.1}, "clean_slab_in_r²SCAN+rVV10": {"band_edges_from_the_vacuum_on_a_2x2_mesh_through_Gamma_eV": [-4.8, -0.71]}, "other_runs": "Those of the lone adatom, the clean slab and the other references are in this pair's record of two atoms, and each smaller cluster's in its own.", "notes_on_the_results": {"doubts": ["Under the heaped cluster, a slab atom over 4.5 Å away moved by 1.3 Å, so its energy may include a change of the surface itself."]}, "run_times": ["relaxations with a learned potential, and not DFT, 3 runs (123 atoms): 1 to 7 s each on one shared H100.", "search for a cluster's structures on the learned potential PET-MAD-S v1.6.0 (123 atoms): 1,475 s on 8 vCPUs (AMD EPYC).", "search for a cluster's structures on the learned potential PET-OMat-S v1.0.0 (123 atoms): 701 s on 8 vCPUs (AMD EPYC).", "r²SCAN+rVV10 points of a first look at a cluster, in the DFT code, 3 runs (123 atoms): 11 to 14 s each on one H100.", "r²SCAN+rVV10 points of a first look at a cluster (first steps chosen on PET-MAD-S v1.6.0, corrected to them), in the DFT code, 6 runs (123 atoms): 21 to 24 s each on one H100.", "r²SCAN+rVV10 points of a first look at a cluster (first steps chosen on PET-OMat-S v1.0.0, corrected to them), in the DFT code, 9 runs (123 atoms): 18 to 23 s each on one H100.", "r²SCAN+rVV10 points that relax a cluster, in the DFT code, 3 runs (123 atoms): 11 to 14 s each on one H100.", "r²SCAN+rVV10 points that relax a cluster (first steps chosen on PET-OMat-S v1.0.0, corrected to them), in the DFT code, 4 runs (123 atoms): 22 to 31 s each on one H100.", "r²SCAN+rVV10 points that relax a cluster (first steps chosen on PET-MAD-S v1.6.0, corrected to them), in the DFT code (123 atoms): 33 s on one H100.", "r²SCAN+rVV10 points that relax a cluster, with the search for lower states (first steps chosen on PET-MAD-S v1.6.0, corrected to them), in the DFT code (123 atoms): 25 s on one H100.", "r²SCAN+rVV10 points that relax a cluster, with the search for lower states (first steps chosen on PET-OMat-S v1.0.0, corrected to them), in the DFT code, 2 runs (123 atoms): 22 to 32 s each on one H100.", "PBEsol points that relax a cluster, with the search for lower states (first steps chosen on PET-MAD-S v1.6.0, corrected to them), in the DFT code (123 atoms): 33 s on one H100.", "rev-vdW-DF2 points that relax a cluster, with the search for lower states (first steps chosen on PET-MAD-S v1.6.0, corrected to them), in the DFT code (123 atoms): 27 s on one H100.", "r²SCAN+rVV10 single points of a cluster lifted off its slab, with the search for lower states, in the DFT code, 2 runs (3 atoms): 9 to 13 s each on one H100.", "PBEsol points that relax a cluster, with the search for lower states (first steps chosen on PET-OMat-S v1.0.0, corrected to them), in the DFT code (123 atoms): 45 s on one H100.", "rev-vdW-DF2 points that relax a cluster, with the search for lower states (first steps chosen on PET-OMat-S v1.0.0, corrected to them), in the DFT code (123 atoms): 31 s on one H100."]}